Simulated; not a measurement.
{"series": "Selective deposition: Hf(NMe₂)₄ [tetrakis(dimethylamido)hafnium] on a layer of Et₂S₂ [diethyl disulfide] on each surface", "what_changes": "the surface", "about": "These values are gathered from the members' own records, and the series may have further members that aren't given here. A pair of members is compared in the methods that have both. The methods disagree on it if two put it in opposite orders, each by more than any stated margin, and it's otherwise too close to tell if one is within that margin. Signs are counted likewise. A percentage is null where the mean size is within the margin. Agreement between methods doesn't show that they're right.", "quantities": [{"quantity": "the whole precursor's adsorption energy on the full layer, in eV", "methods_and_checks": ["Plane-wave PAW DFT on slabs in the DFT code. Learned potentials proposed the structures, r²SCAN+rVV10 converged them, and any other method is a single point on those. Energies have no zero-point terms. Each member has the fastest of its searched reactions, by transition-state theory at 250 °C and 10 Pa, so the sort can change along the series. A product can fall back until its by-product leaves, or until a further step uses it up, which is assumed to take a second. An H atom that splits off an arriving molecule on a metal is assumed not to return. The layer is one packing in a small periodic cell, on an ideal slab, and a missing molecule repeats in every cell. A real layer has a range of gaps, and boundaries and dirt, and can spread aside to make room. A co-reactant can also change it, as by hydrolysing a silane's remaining ligands. So these numbers don't say whether a real film grows. No barrier in a layer has been checked against a measurement. Forty cases on layers were searched again, from another seed and with twice the effort. In r²SCAN+rVV10, 76 bound states moved by 0.06 eV on average (5% of the binding), and three were lower by 0.2 to 0.9 eV. 126 reactions' tops moved by 0.15 eV (13% of their mean distance from the gas's level): 12 were lower by 0.2 to 1.3 eV, and 14 higher by 0.2 to 1.0. So the fastest rate at 250 °C moved over a hundredfold on 17 of 75 faces. Both searches share their potentials and their rules for sites, and can miss the same path. These are calculated steps on ideal slabs, and no forecast of whether or where a film grows, even where the methods agree. A rule that we built on such steps called 22 of 50 published cases of selective deposition rightly (44%), where always saying “no selectivity” gets 25."], "members": [{"member": "bare Ru(0001)", "r²SCAN+rVV10": -0.69, "rev-vdW-DF2": -0.59, "optB88-vdW": -0.88}, {"member": "bare W(110)", "r²SCAN+rVV10": -0.73, "rev-vdW-DF2": -0.62, "optB88-vdW": -0.94}], "agreement": {"margin": 0.1, "all methods": {"on_each_member's_sign": {"agree": 2, "disagree": 0}, "on_each_pair's_order": {"agree": 0, "disagree": 0, "too_close_to_tell": 1}}, "rev-vdW-DF2 against r²SCAN+rVV10": {"on_each_member's_sign": {"agree": 2, "disagree": 0}, "on_each_pair's_order": {"agree": 0, "disagree": 0, "too_close_to_tell": 1}, "mean_difference": 0.105, "mean_absolute_difference_as_percent_of_the_mean_size": 14.8, "mean_absolute_difference_in_changes_between_members_as_percent_of_their_mean_size": null}, "optB88-vdW against r²SCAN+rVV10": {"on_each_member's_sign": {"agree": 2, "disagree": 0}, "on_each_pair's_order": {"agree": 0, "disagree": 0, "too_close_to_tell": 1}, "mean_difference": -0.2, "mean_absolute_difference_as_percent_of_the_mean_size": 28.2, "mean_absolute_difference_in_changes_between_members_as_percent_of_their_mean_size": null}}}, {"quantity": "the energy of the fastest reaction's top on the full layer, from the reactants, in eV", "methods_and_checks": ["Plane-wave PAW DFT on slabs in the DFT code. Learned potentials proposed the structures, r²SCAN+rVV10 converged them, and any other method is a single point on those. Energies have no zero-point terms. Each member has the fastest of its searched reactions, by transition-state theory at 250 °C and 10 Pa, so the sort can change along the series. A product can fall back until its by-product leaves, or until a further step uses it up, which is assumed to take a second. An H atom that splits off an arriving molecule on a metal is assumed not to return. The layer is one packing in a small periodic cell, on an ideal slab, and a missing molecule repeats in every cell. A real layer has a range of gaps, and boundaries and dirt, and can spread aside to make room. A co-reactant can also change it, as by hydrolysing a silane's remaining ligands. So these numbers don't say whether a real film grows. No barrier in a layer has been checked against a measurement. Forty cases on layers were searched again, from another seed and with twice the effort. In r²SCAN+rVV10, 76 bound states moved by 0.06 eV on average (5% of the binding), and three were lower by 0.2 to 0.9 eV. 126 reactions' tops moved by 0.15 eV (13% of their mean distance from the gas's level): 12 were lower by 0.2 to 1.3 eV, and 14 higher by 0.2 to 1.0. So the fastest rate at 250 °C moved over a hundredfold on 17 of 75 faces. Both searches share their potentials and their rules for sites, and can miss the same path. These are calculated steps on ideal slabs, and no forecast of whether or where a film grows, even where the methods agree. A rule that we built on such steps called 22 of 50 published cases of selective deposition rightly (44%), where always saying “no selectivity” gets 25."], "members": [{"member": "bare Ru(0001)", "note": "Hf(NMe₂)₄ → C₈H₂₃HfN₄* + H*, by C–H scission. Somewhere on its path inhibitors have moved across the face, with no barrier calculated for that.", "r²SCAN+rVV10": 0.52, "rev-vdW-DF2": 0.69, "optB88-vdW": 0.36}, {"member": "bare W(110)", "note": "Hf(NMe₂)₄ → C₈H₂₃HfN₄* + H*, by C–H scission. Its product has a HfC₈H₂₃N₄ with no bond to the face or the layer. Whether that would stay wasn't calculated. Somewhere on its path inhibitors have moved across the face, with no barrier calculated for that.", "r²SCAN+rVV10": 0.94, "rev-vdW-DF2": 1.07, "optB88-vdW": 0.77}], "agreement": {"margin": 0.1, "all methods": {"on_each_member's_sign": {"agree": 2, "disagree": 0}, "on_each_pair's_order": {"agree": 1, "disagree": 0}}, "rev-vdW-DF2 against r²SCAN+rVV10": {"on_each_member's_sign": {"agree": 2, "disagree": 0}, "on_each_pair's_order": {"agree": 1, "disagree": 0}, "mean_difference": 0.15, "mean_absolute_difference_as_percent_of_the_mean_size": 20.5, "mean_absolute_difference_in_changes_between_members_as_percent_of_their_mean_size": 9.5}, "optB88-vdW against r²SCAN+rVV10": {"on_each_member's_sign": {"agree": 2, "disagree": 0}, "on_each_pair's_order": {"agree": 1, "disagree": 0}, "mean_difference": -0.165, "mean_absolute_difference_as_percent_of_the_mean_size": 22.6, "mean_absolute_difference_in_changes_between_members_as_percent_of_their_mean_size": 2.4}}}, {"quantity": "the whole precursor's adsorption energy on the layer with one molecule missing, in eV", "methods_and_checks": ["Plane-wave PAW DFT on slabs in the DFT code. Learned potentials proposed the structures, r²SCAN+rVV10 converged them, and any other method is a single point on those. Energies have no zero-point terms. Each member has the fastest of its searched reactions, by transition-state theory at 250 °C and 10 Pa, so the sort can change along the series. A product can fall back until its by-product leaves, or until a further step uses it up, which is assumed to take a second. An H atom that splits off an arriving molecule on a metal is assumed not to return. The layer is one packing in a small periodic cell, on an ideal slab, and a missing molecule repeats in every cell. A real layer has a range of gaps, and boundaries and dirt, and can spread aside to make room. A co-reactant can also change it, as by hydrolysing a silane's remaining ligands. So these numbers don't say whether a real film grows. No barrier in a layer has been checked against a measurement. Forty cases on layers were searched again, from another seed and with twice the effort. In r²SCAN+rVV10, 76 bound states moved by 0.06 eV on average (5% of the binding), and three were lower by 0.2 to 0.9 eV. 126 reactions' tops moved by 0.15 eV (13% of their mean distance from the gas's level): 12 were lower by 0.2 to 1.3 eV, and 14 higher by 0.2 to 1.0. So the fastest rate at 250 °C moved over a hundredfold on 17 of 75 faces. Both searches share their potentials and their rules for sites, and can miss the same path. These are calculated steps on ideal slabs, and no forecast of whether or where a film grows, even where the methods agree. A rule that we built on such steps called 22 of 50 published cases of selective deposition rightly (44%), where always saying “no selectivity” gets 25."], "members": [{"member": "bare Ru(0001)", "r²SCAN+rVV10": -1.42, "rev-vdW-DF2": -0.86, "optB88-vdW": -1.15}, {"member": "bare W(110)", "r²SCAN+rVV10": -0.91, "rev-vdW-DF2": -0.79, "optB88-vdW": -1.13}], "agreement": {"margin": 0.1, "all methods": {"on_each_member's_sign": {"agree": 2, "disagree": 0}, "on_each_pair's_order": {"agree": 0, "disagree": 0, "too_close_to_tell": 1}}, "rev-vdW-DF2 against r²SCAN+rVV10": {"on_each_member's_sign": {"agree": 2, "disagree": 0}, "on_each_pair's_order": {"agree": 0, "disagree": 0, "too_close_to_tell": 1}, "mean_difference": 0.34, "mean_absolute_difference_as_percent_of_the_mean_size": 29.2, "mean_absolute_difference_in_changes_between_members_as_percent_of_their_mean_size": 86.3}, "optB88-vdW against r²SCAN+rVV10": {"on_each_member's_sign": {"agree": 2, "disagree": 0}, "on_each_pair's_order": {"agree": 0, "disagree": 0, "too_close_to_tell": 1}, "mean_difference": 0.025, "mean_absolute_difference_as_percent_of_the_mean_size": 21.0, "mean_absolute_difference_in_changes_between_members_as_percent_of_their_mean_size": 96.1}}}, {"quantity": "the energy of the fastest reaction's top on the layer with one molecule missing, from the reactants, in eV", "methods_and_checks": ["Plane-wave PAW DFT on slabs in the DFT code. Learned potentials proposed the structures, r²SCAN+rVV10 converged them, and any other method is a single point on those. Energies have no zero-point terms. Each member has the fastest of its searched reactions, by transition-state theory at 250 °C and 10 Pa, so the sort can change along the series. A product can fall back until its by-product leaves, or until a further step uses it up, which is assumed to take a second. An H atom that splits off an arriving molecule on a metal is assumed not to return. The layer is one packing in a small periodic cell, on an ideal slab, and a missing molecule repeats in every cell. A real layer has a range of gaps, and boundaries and dirt, and can spread aside to make room. A co-reactant can also change it, as by hydrolysing a silane's remaining ligands. So these numbers don't say whether a real film grows. No barrier in a layer has been checked against a measurement. Forty cases on layers were searched again, from another seed and with twice the effort. In r²SCAN+rVV10, 76 bound states moved by 0.06 eV on average (5% of the binding), and three were lower by 0.2 to 0.9 eV. 126 reactions' tops moved by 0.15 eV (13% of their mean distance from the gas's level): 12 were lower by 0.2 to 1.3 eV, and 14 higher by 0.2 to 1.0. So the fastest rate at 250 °C moved over a hundredfold on 17 of 75 faces. Both searches share their potentials and their rules for sites, and can miss the same path. These are calculated steps on ideal slabs, and no forecast of whether or where a film grows, even where the methods agree. A rule that we built on such steps called 22 of 50 published cases of selective deposition rightly (44%), where always saying “no selectivity” gets 25."], "members": [{"member": "bare Ru(0001)", "note": "Hf(NMe₂)₄ → C₈H₂₃HfN₄* + H*, by C–H scission.", "r²SCAN+rVV10": -0.68, "rev-vdW-DF2": -0.07, "optB88-vdW": -0.18}, {"member": "bare W(110)", "note": "Hf(NMe₂)₄ → C₈H₂₃HfN₄* + H*, by C–H scission.", "r²SCAN+rVV10": -0.29, "rev-vdW-DF2": -0.08, "optB88-vdW": -0.36}], "agreement": {"margin": 0.1, "all methods": {"on_each_member's_sign": {"agree": 0, "disagree": 0, "too_close_to_tell": 2}, "on_each_pair's_order": {"agree": 0, "disagree": 1}}, "rev-vdW-DF2 against r²SCAN+rVV10": {"on_each_member's_sign": {"agree": 0, "disagree": 0, "too_close_to_tell": 2}, "on_each_pair's_order": {"agree": 0, "disagree": 0, "too_close_to_tell": 1}, "mean_difference": 0.41, "mean_absolute_difference_as_percent_of_the_mean_size": 84.5, "mean_absolute_difference_in_changes_between_members_as_percent_of_their_mean_size": 102.6}, "optB88-vdW against r²SCAN+rVV10": {"on_each_member's_sign": {"agree": 2, "disagree": 0}, "on_each_pair's_order": {"agree": 0, "disagree": 1}, "mean_difference": 0.215, "mean_absolute_difference_as_percent_of_the_mean_size": 58.8, "mean_absolute_difference_in_changes_between_members_as_percent_of_their_mean_size": 146.2}}}]}